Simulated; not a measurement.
{"material": "I4₁/amd Sn(110) on P6₃/mmc MoTe₂(0001)", "family": "metals on semiconductors and insulators", "design": {"substrate": "MoTe2", "film": "Sn", "fit": 1}, "method": "One abrupt interface between two stoichiometric slabs in vacuum, at 0 K, with the film strained to the substrate. Indices are on the axes of each space group's standard setting. Each crystal was relaxed beforehand in r²SCAN+rVV10 in VASP. The learned potential PET-MAD ranked its faces and endings, and with D3 chose the arrangement, and but for magnetic metals and some other magnets set the film's thinning and inner displacements and each slab's far face, which DFT holds as they are. r²SCAN+rVV10 in our DFT code (PAW, 480 eV, dipole correction) relaxed up to 6 Å on each side of the interface, and the same atoms of each slab alone, for up to three pairs of endings. The values are those of the pair with the highest work of separation less the cost of its two cuts, which is the potential's less what the bare slabs gain in DFT. Band edges are those of the unstrained bulk crystals in HSE06, plus any spin–orbit shift from r²SCAN in VASP, lined up by the atoms' potentials in each slab's middle, and followed to the interface along any field there.", "check_against_measurements": {"summary": "The barriers were compared with published measurements on 249 pairs, whatever face was measured and with a pair's two barriers related by its measured gap, and were 0.45 eV off for electrons and 0.53 for holes (root mean square), with the largest misses on wide gaps. Their differences between two substrates under one metal beat predicting none, though for electrons only narrowly without the gaps of over 5 eV, but those between two metals on one substrate didn't: they were 0.44 eV off against 0.38, though 70% of those measured at 0.2 eV or more had the right sign. The works were compared with those of 62 pairs, mostly from liquid drops on ceramics or glass and then raised by 28% (the median by which the solid metals' calculated surface energies exceed their liquids' measured surface tensions), and were 0.76 J/m² too high on average, most of all on nitrides, SiC and diamond, and their differences were worse than predicting none (1.04 against 0.54 J/m²). The dipole is unchecked. Where two metals' barriers were calculated to differ by 0.65 eV or more, the measured difference was typically a third of that, so a ranking of metals is the calculation's, and may not hold in real contacts. The 25 electron barriers that were calculated at 0.6 eV or less, with 1.5 eV or more for holes, were 0.5 eV too low on average. About a fifth of the library was added after this comparison: most of its magnets, ordered alloys and semimetals, every crystal of over 24 atoms, and those with Pr, Nd or a noble gas. Eleven electron barriers with those metals, seven of them Cr's, were then 0.77 eV off, or 0.43 without Cr on BN, which was 2.2 eV too low. Three more were stopped unfinished.", "properties": {"electron barrier": {"bar": "missed, with an error in a change of substrate of 0.63 eV, against a bar of 0.40 and 1.31 for predicting no change", "least_change_taken_as_resolved": "0.65 eV"}, "hole barrier": {"bar": "missed, with an error in a change of substrate of 0.80 eV, against a bar of 0.40 and 1.71 for predicting no change", "least_change_taken_as_resolved": "0.8 eV"}}, "failed": {"a barrier's change between two metals on one substrate": "an error of 0.44 eV, against a bar of 0.40 and 0.38 for predicting no change", "work of separation": "an error in a change of 1.04 J/m², against a bar of 0.45 and 0.54 for predicting no change"}}, "known_limit": "Against measurements of liquid metals on crystals with a gap, this method's works of separation did worse than predicting no change. They are those of ideal, clean faces, and can be many times the measured ones, above all on diamond, SiC and nitrides.", "warnings": ["Nothing tests how far the two crystals would react in time, or whether this interface could be grown. Other faces, endings or oxygen contents can give very different values."], "caution": "Some of these results are doubtful; see the notes after them.", "substrate": {"formula": "MoTe2", "space_group": "P6_3/mmc", "lattice_lengths_A": [3.546, 3.546, 14.239], "face": "(0001)", "cells_in_the_ending": 1, "outer_planes_before_relaxing": "Te, Mo at 1.8 Å", "on_the_relaxed_bare_face": "each element's outermost atom lies at a depth of 0.0 Å for Te and 1.8 Å for Mo", "hse06_gap_eV": 1.21, "r2scan_rvv10_gap_without_spin_orbit_coupling_eV": 0.9, "spin_orbit_coupling_included": true, "bare_ionisation_energy_eV": 5.14, "bare_electron_affinity_eV": 3.93}, "film": {"formula": "Sn", "space_group": "I4_1/amd", "lattice_lengths_A": [5.836, 5.836, 3.185], "face": "(110)", "cells_in_the_ending": 1, "outer_planes_before_relaxing": "Sn, Sn at 2.1 Å", "note": "The lattice lengths are the unstrained crystal's, and the bare levels the strained film's.", "bare_work_function_eV": 4.55}, "fit": "5 cells of Sn(110) on 6 of MoTe₂(0001), with [1-13] along [1-100], in 65.3 Å² and 102 atoms; the film is strained by +3.4% and −3.9% in the plane and +0.6% along its normal", "values": {"electron_barrier_eV": 0.65, "hole_barrier_eV": 0.56, "work_of_separation_J_per_m2": 0.37, "shortest_distance_across_A": 3.64, "interface_dipole_eV": -0.03}, "standard_errors": {}, "definitions": {"electron_barrier_eV": "The substrate's conduction edge less the Fermi level.", "hole_barrier_eV": "The Fermi level less the substrate's valence edge.", "work_of_separation_J_per_m2": "The energy to part the interface into two relaxed slabs, with the film still strained.", "shortest_distance_across_A": "The shortest distance between an atom of the substrate and one of the film.", "interface_dipole_eV": "How far joining raises the film's levels against the substrate's, from where a common vacuum level puts them."}, "search": ["the learned potential PET-MAD, with D3's dispersion, relaxed 32 placings, and has a work of separation of 0.43 J/m² for this one", "MoTe₂ ends, before relaxing and in one cell of its face, in Te, Mo at 1.8 Å", "Sn ends, before relaxing and in one cell of its face, in Sn, Sn at 2.1 Å"], "other_endings": [], "bonding": "shortest distance across 3.64 Å (Sn–Te, the film's atom first); contacts within 1.17 times their covalent radii and 0.7 Å of both atoms' shortest: none", "structure": {"cell_A": [[0.0, 6.142, 0.0], [-10.637, 0.0, 0.0], [0.0, 0.0, 51.84]], "symbols": "Te Mo Te Te Mo Te Te Mo Te Te Mo Te Te Mo Te Te Mo Te Te Mo Te Te Mo Te Te Mo Te Te Mo Te Te Mo Te Te Mo Te Te Mo Te Te Mo Te Te Mo Te Te Mo Te Te Mo Te Te Mo Te Te Mo Te Te Mo Te Te Mo Te Te Mo Te Te Mo Te Te Mo Te Sn Sn Sn Sn Sn Sn Sn Sn Sn Sn Sn Sn Sn Sn Sn Sn Sn Sn Sn Sn Sn Sn Sn Sn Sn Sn Sn Sn Sn Sn", "substrate_atoms": 72, "positions_from_the_learned_potential_A": [[-5.32, 1.02, 6.75], [-7.1, 2.05, 8.54], [-5.32, 1.02, 10.34], [-7.09, 2.05, 13.82], [-5.32, 1.02, 15.61], [-7.09, 2.05, 17.41], [-5.32, 1.02, 20.94], [-7.09, 2.05, 22.73], [-5.32, 1.02, 24.53], [-7.07, 2.04, 28.02], [-5.31, 1.02, 29.84], [-7.1, 2.04, 31.6], [-7.1, 4.09, 6.75], [-8.87, 5.12, 8.54], [-7.1, 4.09, 10.34], [-8.86, 5.12, 13.82], [-7.09, 4.09, 15.61], [-8.86, 5.12, 17.41], [-7.09, 4.09, 20.94], [-8.86, 5.12, 22.73], [-7.09, 4.09, 24.53], [-8.85, 5.11, 28.0], [-7.08, 4.09, 29.81], [-8.87, 5.11, 31.57], [-1.78, 1.02, 6.75], [-3.55, 2.05, 8.54], [-1.78, 1.02, 10.34], [-3.55, 2.05, 13.82], [-1.77, 1.02, 15.61], [-3.55, 2.05, 17.41], [-1.77, 1.02, 20.94], [-3.55, 2.05, 22.73], [-1.77, 1.02, 24.53], [-3.55, 2.05, 28.03], [-1.77, 1.02, 29.81], [-3.53, 2.04, 31.63], [-3.55, 4.09, 6.75], [-5.33, 5.12, 8.54], [-3.55, 4.09, 10.34], [-5.32, 5.12, 13.82], [-3.55, 4.09, 15.61], [-5.32, 5.12, 17.41], [-3.55, 4.09, 20.94], [-5.32, 5.12, 22.73], [-3.55, 4.09, 24.53], [-5.3, 5.12, 28.03], [-3.54, 4.09, 29.83], [-5.32, 5.11, 31.63], [-8.87, 1.02, 6.75], [-0.01, 2.05, 8.54], [-8.87, 1.02, 10.34], [0.0, 2.05, 13.82], [-8.86, 1.02, 15.61], [0.0, 2.05, 17.41], [-8.86, 1.02, 20.94], [0.0, 2.05, 22.73], [-8.86, 1.02, 24.53], [-10.63, 2.04, 28.0], [-8.86, 1.02, 29.78], [-10.62, 2.05, 31.57], [-0.0, 4.09, 6.75], [-1.78, 5.12, 8.54], [-0.01, 4.09, 10.34], [-1.77, 5.12, 13.82], [0.0, 4.09, 15.61], [-1.77, 5.12, 17.41], [0.0, 4.09, 20.94], [-1.77, 5.12, 22.73], [0.0, 4.09, 24.53], [-1.78, 5.12, 28.01], [-10.63, 4.09, 29.78], [-1.75, 5.12, 31.6], [-1.4, 0.87, 45.09], [-9.91, 1.5, 43.11], [-0.34, 5.79, 40.93], [-0.19, 2.31, 38.9], [-1.53, 0.73, 36.73], [-9.79, 0.72, 34.82], [-3.53, 3.33, 45.09], [-1.4, 3.96, 43.11], [-2.47, 2.11, 40.93], [-2.31, 4.77, 38.91], [-3.66, 3.2, 36.76], [-1.32, 3.2, 34.82], [-7.78, 2.1, 45.09], [-5.66, 2.73, 43.11], [-6.72, 0.88, 40.93], [-6.57, 3.53, 38.9], [-7.91, 1.94, 36.74], [-5.52, 2.0, 34.81], [-5.65, 5.79, 45.09], [-3.53, 0.27, 43.11], [-4.59, 4.57, 40.93], [-4.44, 1.08, 38.91], [-5.79, 5.66, 36.76], [-3.44, 5.68, 34.81], [-9.91, 4.56, 45.09], [-7.78, 5.19, 43.11], [-8.85, 3.34, 40.93], [-8.7, 5.98, 38.9], [-10.04, 4.39, 36.72], [-7.62, 4.42, 34.82]], "relaxed_positions_A": [[-5.32, 1.02, 6.75], [-7.1, 2.05, 8.54], [-5.32, 1.02, 10.34], [-7.09, 2.05, 13.82], [-5.32, 1.02, 15.61], [-7.09, 2.05, 17.41], [-5.32, 1.02, 20.94], [-7.09, 2.05, 22.73], [-5.32, 1.02, 24.53], [-7.08, 2.04, 27.99], [-5.32, 1.03, 29.8], [-7.12, 2.04, 31.57], [-7.1, 4.09, 6.75], [-8.87, 5.12, 8.54], [-7.1, 4.09, 10.34], [-8.86, 5.12, 13.82], [-7.09, 4.09, 15.61], [-8.86, 5.12, 17.41], [-7.09, 4.09, 20.94], [-8.86, 5.12, 22.73], [-7.09, 4.09, 24.53], [-8.86, 5.11, 27.97], [-7.1, 4.09, 29.78], [-8.88, 5.11, 31.54], [-1.78, 1.02, 6.75], [-3.55, 2.05, 8.54], [-1.78, 1.02, 10.34], [-3.55, 2.05, 13.82], [-1.77, 1.02, 15.61], [-3.55, 2.05, 17.41], [-1.77, 1.02, 20.94], [-3.55, 2.05, 22.73], [-1.77, 1.02, 24.53], [-3.56, 2.06, 28.0], [-1.78, 1.03, 29.77], [-3.54, 2.05, 31.59], [-3.55, 4.09, 6.75], [-5.33, 5.12, 8.54], [-3.55, 4.09, 10.34], [-5.32, 5.12, 13.82], [-3.55, 4.09, 15.61], [-5.32, 5.12, 17.41], [-3.55, 4.09, 20.94], [-5.32, 5.12, 22.73], [-3.55, 4.09, 24.53], [-5.32, 5.12, 28.0], [-3.55, 4.1, 29.8], [-5.33, 5.12, 31.6], [-8.87, 1.02, 6.75], [-0.01, 2.05, 8.54], [-8.87, 1.02, 10.34], [0.0, 2.05, 13.82], [-8.86, 1.02, 15.61], [0.0, 2.05, 17.41], [-8.86, 1.02, 20.94], [0.0, 2.05, 22.73], [-8.86, 1.02, 24.53], [-10.65, 2.04, 27.96], [-8.87, 1.02, 29.75], [-10.63, 2.05, 31.54], [-0.0, 4.09, 6.75], [-1.78, 5.12, 8.54], [-0.01, 4.09, 10.34], [-1.77, 5.12, 13.82], [0.0, 4.09, 15.61], [-1.77, 5.12, 17.41], [0.0, 4.09, 20.94], [-1.77, 5.12, 22.73], [0.0, 4.09, 24.53], [-1.79, 5.12, 27.98], [-10.64, 4.1, 29.75], [-1.76, 5.13, 31.56], [-1.41, 0.84, 45.23], [-9.93, 1.47, 43.26], [-0.35, 5.76, 41.08], [-0.23, 2.33, 39.01], [-1.51, 0.7, 36.78], [-9.77, 0.7, 34.88], [-3.54, 3.3, 45.23], [-1.42, 3.92, 43.26], [-2.48, 2.07, 41.08], [-2.35, 4.8, 39.02], [-3.65, 3.18, 36.82], [-1.33, 3.16, 34.87], [-7.8, 2.07, 45.23], [-5.67, 2.7, 43.26], [-6.74, 0.85, 41.08], [-6.61, 3.56, 39.02], [-7.88, 1.94, 36.81], [-5.52, 1.96, 34.86], [-5.67, 5.75, 45.23], [-3.54, 0.24, 43.26], [-4.61, 4.53, 41.08], [-4.47, 1.11, 39.02], [-5.77, 5.64, 36.83], [-3.45, 5.64, 34.86], [-9.92, 4.53, 45.23], [-7.8, 5.15, 43.26], [-8.86, 3.3, 41.08], [-8.74, 6.01, 39.01], [-10.01, 4.37, 36.77], [-7.61, 4.4, 34.87]], "largest_force_eV_per_A": 0.014}, "notes_on_the_results": {"warnings": ["In the joined cell, through much of the slab of Sn, some distances between neighbours have changed by about 0.3 Å beyond any strain, so it may no longer have the structure that is named."]}, "run_times": ["structure search with the learned potential PET-MAD and D3 (102 atoms): 94 s on 16 vCPUs (AMD EPYC).", "r²SCAN+rVV10 potentials and edges of a bulk crystal in our DFT code (6 atoms): 4 s on 16 vCPUs (AMD EPYC).", "HSE06 band edges of a bulk crystal in our DFT code (6 atoms): 31 s on 16 vCPUs (Intel Xeon).", "r²SCAN+rVV10 relaxation of a slab in our DFT code, 3 runs (30 to 102 atoms): 32 to 318 s each on 16 vCPUs (AMD EPYC).", "r²SCAN+rVV10 single point of a slab in our DFT code, 3 runs (30 to 102 atoms): 26 to 348 s each on 16 vCPUs (AMD EPYC, Intel Xeon)."]}